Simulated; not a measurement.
{"series": "The cleavage of fcc crystals on (1 1 1), with N between sites, 1 in 4 cells", "what_changes": "the crystal", "about": "These values are gathered from the members' own records, and the series may have further members that aren't given here. A pair of members is compared in the methods that have both. The methods disagree on it if two put it in opposite orders, each by more than any stated margin, and it's otherwise too close to tell if one is within that margin. Signs are counted likewise. A percentage is null where the mean size is within the margin. Agreement between methods doesn't show that they're right.", "quantities": [{"quantity": "the change in the relaxed work of separation, in eV for each guest", "methods_and_checks": ["The work of separation is the energy to part the crystal at a cut, per unit area, and so is the sum of the two new faces' energies. The rigid one moves the two sides apart with no atom relaxed, and the traction is its slope with the opening. The relaxed work's change for each guest is the guest's energy on the new face less that in the crystal, which is the segregation energy in Rice and Wang's theory of embrittlement. A negative one weakens the crystal. The number of guests is fixed, as in a fast fracture, and every cell is neutral. r²SCAN relaxed a member in VASP 6.6.1 (a patched build), and any other functional is a single point on its structures, strained to its own lattice but for HSE06 and r²SCAN+rVV10. Values of this sort haven't been checked against measurements."], "members": [{"member": "Al", "r2SCAN": -0.48, "PBEsol": -0.33, "RPBE": -0.45, "r2SCAN+rVV10": -0.44}, {"member": "Cu", "r2SCAN": -0.7, "PBEsol": -0.71, "RPBE": -0.68, "r2SCAN+rVV10": -0.69}, {"member": "Rh", "note": "From either of two starts, a single point for PBEsol's value kept under half the moments of the state that it repeats, so it may be another magnetic state's. From either of two starts, a single point for RPBE's value kept under half the moments of the state that it repeats, so it may be another magnetic state's. r²SCAN gave the host's atoms at the faces moments of up to 0.57 μB, though the crystal isn't a magnet. It tends to overstate metals' magnetism.", "r2SCAN": -2.17, "PBEsol": -2.17, "RPBE": -2.14, "r2SCAN+rVV10": -2.16}, {"member": "Ir", "r2SCAN": -2.98, "PBEsol": -3.09, "RPBE": -2.95, "r2SCAN+rVV10": -3.02}], "agreement": {"margin": 0.03, "all methods": {"on_each_member's_sign": {"agree": 4, "disagree": 0}, "on_each_pair's_order": {"agree": 6, "disagree": 0}}, "PBEsol against r2SCAN": {"on_each_member's_sign": {"agree": 4, "disagree": 0}, "on_each_pair's_order": {"agree": 6, "disagree": 0}, "mean_difference": 0.0075, "mean_absolute_difference_as_percent_of_the_mean_size": 4.3, "mean_absolute_difference_in_changes_between_members_as_percent_of_their_mean_size": 8.8}, "RPBE against r2SCAN": {"on_each_member's_sign": {"agree": 4, "disagree": 0}, "on_each_pair's_order": {"agree": 6, "disagree": 0}, "mean_difference": 0.0275, "mean_absolute_difference_as_percent_of_the_mean_size": 1.7, "mean_absolute_difference_in_changes_between_members_as_percent_of_their_mean_size": 0.3}, "r2SCAN+rVV10 against r2SCAN": {"on_each_member's_sign": {"agree": 4, "disagree": 0}, "on_each_pair's_order": {"agree": 6, "disagree": 0}, "mean_difference": 0.005, "mean_absolute_difference_as_percent_of_the_mean_size": 1.6, "mean_absolute_difference_in_changes_between_members_as_percent_of_their_mean_size": 2.7}}}, {"quantity": "the change in the peak of the rigid traction, in per cent", "methods_and_checks": ["The work of separation is the energy to part the crystal at a cut, per unit area, and so is the sum of the two new faces' energies. The rigid one moves the two sides apart with no atom relaxed, and the traction is its slope with the opening. The relaxed work's change for each guest is the guest's energy on the new face less that in the crystal, which is the segregation energy in Rice and Wang's theory of embrittlement. A negative one weakens the crystal. The number of guests is fixed, as in a fast fracture, and every cell is neutral. r²SCAN relaxed a member in VASP 6.6.1 (a patched build), and any other functional is a single point on its structures, strained to its own lattice but for HSE06 and r²SCAN+rVV10. Values of this sort haven't been checked against measurements."], "members": [{"member": "Al", "r2SCAN": 5.5, "PBEsol": 17.2, "RPBE": 13.1, "r2SCAN+rVV10": 6.2}, {"member": "Cu", "r2SCAN": -2.2, "PBEsol": -0.2, "RPBE": -0.7, "r2SCAN+rVV10": -1.7}, {"member": "Rh", "note": "From either of two starts, a single point for PBEsol's value kept under half the moments of the state that it repeats, so it may be another magnetic state's. From either of two starts, a single point for RPBE's value kept under half the moments of the state that it repeats, so it may be another magnetic state's. r²SCAN gave the host's atoms at the faces moments of up to 0.57 μB, though the crystal isn't a magnet. It tends to overstate metals' magnetism.", "r2SCAN": -17.2, "PBEsol": -14.1, "RPBE": -16.6, "r2SCAN+rVV10": -16.0}, {"member": "Ir", "r2SCAN": -12.0, "PBEsol": -10.9, "RPBE": -13.2, "r2SCAN+rVV10": -11.2}], "agreement": {"margin": 1.0, "all methods": {"on_each_member's_sign": {"agree": 3, "disagree": 0, "too_close_to_tell": 1}, "on_each_pair's_order": {"agree": 6, "disagree": 0}}, "PBEsol against r2SCAN": {"on_each_member's_sign": {"agree": 3, "disagree": 0, "too_close_to_tell": 1}, "on_each_pair's_order": {"agree": 6, "disagree": 0}, "mean_difference": 4.47, "mean_absolute_difference_as_percent_of_the_mean_size": 48.5, "mean_absolute_difference_in_changes_between_members_as_percent_of_their_mean_size": 42.2}, "RPBE against r2SCAN": {"on_each_member's_sign": {"agree": 3, "disagree": 0, "too_close_to_tell": 1}, "on_each_pair's_order": {"agree": 6, "disagree": 0}, "mean_difference": 2.12, "mean_absolute_difference_as_percent_of_the_mean_size": 29.5, "mean_absolute_difference_in_changes_between_members_as_percent_of_their_mean_size": 35.0}, "r2SCAN+rVV10 against r2SCAN": {"on_each_member's_sign": {"agree": 4, "disagree": 0}, "on_each_pair's_order": {"agree": 6, "disagree": 0}, "mean_difference": 0.8, "mean_absolute_difference_as_percent_of_the_mean_size": 8.7, "mean_absolute_difference_in_changes_between_members_as_percent_of_their_mean_size": 2.8}}}]}